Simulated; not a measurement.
{"reaction": "Hf(MeCp)2(CH3)2 + Si(NH2)4 → Hf(NHSi(NH2)3)(MeCp)(CH3)2 + MeCpH", "site": "Si(NH2)4 stands for an amino group. The surface is silicon nitride.", "what": "Exchange. It breaks Hf–C and H–N, and makes Hf–N and H–C.", "abbreviations": {"MeCpH": "1-methylcyclopentadiene, C6H8", "MeCp": "methylcyclopentadienyl, C6H7"}, "about": "In area-selective deposition, unwanted growth often starts at a few sites or flaws of the surface that should stay bare. This is one first reaction at such a site, of a precursor, a fragment of one, an inhibitor, a co-reactant or a by-product. The second reactant is a small molecule that stands for one site of a surface, and its other groups only cap the bonds that would go on into the solid. It's free in the gas, so it lacks the solid's stiffness, crowding and neighbouring sites, and a cap that bends round and binds can set a value or a trend. Each molecule is taken as a monomer, though some dimerise, as many of Al's do. The entropies and rates are those of two free molecules, so they don't give a chance of sticking to a surface. The reaction was listed by rule, so the same pair may react faster in another way, and its molecules may never have been made. A complex may be held by a cap, and needn't be the lowest. Formulas show which atoms were joined at the start, and no multiple bonds.", "method": {"program": "PySCF 2.15.1, in Gaussian basis sets with density fitting. Elements beyond Kr have scalar-relativistic core potentials, and lighter ones no relativity.", "search": "The learned potential OrbMol-v2 searched each molecule's shapes, conformers and spins. It sought the path from random guesses with the bonds half made, and by drawing the free molecules together, and followed each saddle down on both sides. Isomers of one complex are taken to interconvert freely.", "structures": "The lowest few forms of each molecule and the lowest path's saddles were relaxed in ωB97X-D3(BJ), in def2-TZVP with def2-SVP on C and H. So were that path's intermediates, and the reactants' complex and the deepest one where the potential binds them by over 34 kJ/mol, in one whole spin. That functional also gave the harmonic vibrations (by finite differences), the dipoles, the Mayer bond orders and the Hirshfeld charges, whose free atoms are spherical, spin-restricted Hartree–Fock ones.", "energies": "Single points on those structures in def2-TZVPD, with no counterpoise correction. ωB97M-V is the main method, and each molecule has the spin that is lowest in it. Open shells are unrestricted, and so is a singlet saddle, pair's complex or molecule with a partly filled d shell, where ωB97X-D3(BJ) finds that lower. Those states were tested for stability only in that functional, from which the others start. The d⁰ molecules of Cr, Ru and Os were tested too, unless a doubt says otherwise, but are taken as open shells only where all four functionals prefer that by 8 kJ/mol or more, since exact exchange favours it. Other singlet molecules are restricted and untested. r²SCAN has no exact exchange, and usually puts barriers too low. Spin–orbit coupling is left out, but for the levels of free O, OH and halogen atoms, which are from separate first-order PBE0 runs in our DFT code.", "thermal_terms": "Ideal gases at 1 bar, of rigid rotors with unscaled harmonic vibrations, each in one conformer. The entropy of modes under about 100 cm⁻¹ is damped by Grimme's formula. All the methods share these terms.", "rates": "Transition-state theory from the free reactants over each saddle, with Eckart's tunnelling. That is in series with their meeting, as hard spheres 5 Å across, and with the products' parting, by detailed balance with such a meeting (or for a single product, with its falling apart at kT/h). They're forward rates, in the limit of high pressure, with any complex in a steady state. An error of 10 kJ/mol changes one eightfold at 300 °C. The shared entropies' error can be tenfold too, and isn't in the spread."}, "known_errors": ["Against measurements on small molecules, ωB97M-V missed three of our five marks. Its reaction enthalpies are off by 7 kJ/mol on average (8%) in 27 cases with no transition metal, which passed, and by 20 (24%) in 14 with one, which missed. Its 16 rates of abstraction are off threefold on average, which passed. Its 12 other rates are off twentyfold, and their changes between like cases by 106%, which missed. The worst are its only two of transition metals: Ti(NMe2)4 with NH3 is ten million times too slow, for no known reason, and Fe(CO)4 with H2, which changes spin, 20,000 times too fast. Its 20 activation energies are off by 7 kJ/mol (42%), which missed. In that order CCSD(T), which lacks that Ti case, is off by 6%, 16%, elevenfold, eightfold and 21%. Four more cases have no calculated rate. Nearly all the rates are of silanes and germanes, and none is of Mo, W, Ru, Rh or Ir, nor of an exchange between centres, a silylation, an addition to an oxo or a transfer of O.", "In 47 random cases with a rate, most of them small, a separate search from other random starts gave one over ten times higher in 1 (2%), by 300,000 times, and over ten times lower in 2.", "DFT refines only the potential's lowest saddle for a stage, unless that fails. ", "No site's model was checked against a measurement on a surface. So a small difference between two sites may be chance."], "molecules": {"Hf(MeCp)2(CH3)2": {"spin": "singlet", "reacting_bonds": ["Hf–C 2.49 Å, order 0.36; summed over that group's 5 donor atoms, 1.62"], "charges_e": ["Hf +0.53"], "dipole_D": 1.94, "symmetry_number": 2}, "Si(NH2)4": {"spin": "singlet", "reacting_bonds": ["H–N 1.01 Å, order 0.95"], "dipole_D": 0.01, "symmetry_number": 4}, "Hf(NHSi(NH2)3)(MeCp)(CH3)2": {"spin": "singlet", "reacting_bonds": ["Hf–N 2.10 Å, order 0.91"], "charges_e": ["Hf +0.59"], "dipole_D": 2.78, "symmetry_number": 1}, "MeCpH": {"spin": "singlet", "reacting_bonds": ["H–C 1.11 Å, order 0.92"], "dipole_D": 0.74, "symmetry_number": 1}}, "reaction_enthalpy_at_298_K_kJ_mol": {"ωB97M-V": 41.9, "PW6B95-D3(BJ)": 45.4, "PBE0-D3(BJ)": 39.0, "r²SCAN-D4": 36.6, "range": "8.8 kJ/mol, 22% of their mean size", "signs": "agree"}, "of_which_zero_point_kJ_mol": -3.9, "reaction_entropy_at_298_K_J_mol_K": 29.5, "ωB97M-V_reaction_free_energy_at_1_bar_kJ_mol": {"100 °C": 31.6, "200 °C": 29.8, "300 °C": 28.3, "400 °C": 27.0}, "paths": [{"whole_spin": "singlet", "tries": 200, "path": "The lowest found. A lower one may exist.", "stages": [{"saddle_between": "the reactants' complex and the products' complex, by descents on the potential, whose saddle is like this one", "imaginary_mode_cm-1": "1512i", "enthalpy_over_the_free_reactants_at_298_K_kJ_mol": {"ωB97M-V": 97.3, "PW6B95-D3(BJ)": 90.8, "PBE0-D3(BJ)": 79.0, "r²SCAN-D4": 75.0, "range": "22.3 kJ/mol, 26% of their mean size", "signs": "agree"}, "of_which_zero_point_kJ_mol": -8.3, "entropy_at_298_K_J_mol_K": -189.0, "parting": ["Hf–C 3.12 Å, order 0.22; summed over that group's 5 donor atoms, 0.43", "H–N 1.35 Å, order 0.34"], "forming": ["Hf–N 2.25 Å, order 0.61", "H–C 1.40 Å, order 0.51"], "other_bonds_between_the_two": ["Hf–N 2.39 Å, order 0.42"], "charge_on_the_first_reactants_atoms_e": -0.15, "structure_Å": "Hf 0.00 0.00 0.00; C 0.64 2.11 -0.57; H 0.83 2.77 0.29; H -0.17 2.59 -1.15; H 1.53 2.13 -1.22; C -2.00 0.51 0.95; H -2.79 -0.25 0.88; H -2.37 1.40 0.41; H -1.93 0.80 2.01; C -2.59 0.79 -2.34; H -2.30 1.85 -2.20; H -2.97 0.69 -3.37; H -3.41 0.57 -1.65; C -1.42 -0.13 -2.12; C -0.08 0.10 -2.53; H 0.28 1.00 -3.04; C 0.69 -1.03 -2.19; H 1.76 -1.15 -2.37; C -0.16 -1.97 -1.55; H 0.14 -2.93 -1.15; C -1.46 -1.41 -1.51; H -2.35 -1.87 -1.08; C 2.58 -3.78 3.32; H 2.87 -3.48 4.34; H 2.49 -4.88 3.31; H 3.40 -3.51 2.63; C 1.28 -3.14 2.90; C 0.68 -3.27 1.60; H 0.90 -4.10 0.91; C -0.60 -2.58 1.65; H -1.37 -2.59 0.89; C -0.67 -1.92 2.87; H -1.49 -1.28 3.20; C 0.50 -2.26 3.64; H 0.72 -1.90 4.65; N 0.82 0.79 2.10; H 0.71 1.78 2.27; H 0.32 0.27 2.82; Si 2.46 0.18 1.79; N 3.35 1.52 1.22; H 2.98 2.12 0.50; H 4.36 1.46 1.19; N 3.40 -0.45 3.06; H 3.13 -1.31 3.50; H 3.87 0.17 3.69; N 1.90 -1.00 0.66; H 2.58 -1.35 -0.01; H 1.37 -2.15 1.13"}]}], "rates": {"°C": [100, 200, 300, 400], "log10_rate_constant_cm3_per_molecule_and_s": {"ωB97M-V": [-29.3, -26.7, -24.9, -23.6], "PW6B95-D3(BJ)": [-28.4, -25.9, -24.3, -23.1], "PBE0-D3(BJ)": [-26.7, -24.6, -23.2, -22.1], "r²SCAN-D4": [-26.2, -24.2, -22.8, -21.8], "range": [3.1, 2.5, 2.1, 1.8]}, "ωB97M-V_log10_chance_per_collision": [-19.7, -17.1, -15.4, -14.1], "ωB97M-V_limited_at_300_°C_by": "a saddle", "ωB97M-V_tunnelling_factor_at_the_highest_saddle": [5.8, 2.7, 1.9, 1.6]}, "doubts": ["Some of these results are doubtful; see the notes after them."], "notes_on_the_results": {"doubts": ["In the product the new group has bent back and binds the metal again (Hf–N 2.41 Å, order 0.37), which lowers its enthalpy and entropy. A surface may not allow that, unless it's by a neighbouring group of the site itself.", "The highest saddle is also held by another of the model's groups (Hf–N 2.39 Å, order 0.42). Unless that is a neighbouring group of the site itself, a surface may not offer it, so the saddle may lie too low."]}, "run_times": ["search over shapes, conformers and spins, with the learned potential OrbMol-v2, 2 runs (34 to 35 atoms): 327 to 337 s each on 16 vCPUs (AMD EPYC).", "ωB97X-D3(BJ) relaxations and vibrations, and single points in four functionals, in PySCF, 2 runs (34 to 35 atoms): 4,568 to 5,094 s each on 16 vCPUs (AMD EPYC).", "search over shapes, conformers and spins, with the learned potential OrbMol-v2, 2 runs (13 to 14 atoms): 27 to 44 s each on 4 vCPUs (AMD EPYC).", "ωB97X-D3(BJ) relaxations and vibrations, and single points in four functionals, in PySCF (13 atoms): 249 s on 8 vCPUs (AMD EPYC).", "ωB97X-D3(BJ) relaxations and vibrations, and single points in four functionals, in PySCF (14 atoms): 354 s on 4 vCPUs (AMD EPYC).", "search for a reaction's path, with the learned potential OrbMol-v2 (48 atoms): 5,990 s on 16 vCPUs (AMD EPYC).", "ωB97X-D3(BJ) saddle search and vibrations, and single points in four functionals, in PySCF (48 atoms): 14,547 s on 32 vCPUs (AMD EPYC).", "search for a reaction's path, with the learned potential OrbMol-v2 (48 atoms): 2,023 s on 32 vCPUs (Intel Xeon)."]}